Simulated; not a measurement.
{"material": "Pm-3m CsPbCl₃(110) on F-43m HoAuSn(110)", "family": "junctions of semiconductors and insulators", "design": {"substrate": "HoAuSn", "film": "CsPbCl3", "fit": 1}, "method": "One abrupt interface between two stoichiometric slabs in vacuum, at 0 K, with the film strained to the substrate. Indices are on the axes of each space group's standard setting. Each crystal was relaxed beforehand in r²SCAN+rVV10 in VASP. The learned potential PET-MAD ranked its faces and endings, and with D3 chose the arrangement, and but for magnetic metals and some other magnets set the film's thinning and inner displacements and each slab's far face, which DFT holds as they are. r²SCAN+rVV10 in our DFT code (PAW, 480 eV, dipole correction) relaxed up to 6 Å on each side of the interface, and the same atoms of each slab alone, for up to three pairs of endings. The values are those of the pair with the highest work of separation less the cost of its two cuts, which is the potential's less what the bare slabs gain in DFT. Band edges are those of the unstrained bulk crystals in HSE06, plus any spin–orbit shift, lined up by the atoms' potentials in each slab's middle, and followed to the interface along any field there. The spin–orbit shifts of HoAuSn and CsPbCl₃ are HSE06's own, on that build. They're how far the whole zone's edges move, against the mean potential, when the coupling is turned on.", "check_against_measurements": {"summary": "The valence offsets were compared with published measurements on 103 pairs, whatever face was measured, and the conduction offsets on 40, many of them derived from measured gaps. They were 0.91 and 0.93 eV off (root mean square). Half of the valence offsets were within 0.38 eV, but 19 missed by over 1 eV, and the worst by 3.9 eV. Sorted afterwards, those with a face that is said to be made neutral by a partly filled plane, or with a warning of a field, did no better than predicting no change, and those with a gap of over 6 eV were about 1.2 eV off. The work and the dipole are unchecked. About a fifth of the library was added after this comparison: most of its magnets, ordered alloys and semimetals, every crystal of over 24 atoms, and those with Pr, Nd or a noble gas.", "properties": {"valence offset": {"bar": "missed, with a mean error in a change of 0.92 eV, against a bar of 0.35 and 1.76 for predicting no change", "least_change_taken_as_resolved": "0.95 eV"}, "conduction offset": {"bar": "missed, with a mean error in a change of 0.70 eV, against a bar of 0.35 and 1.42 for predicting no change", "least_change_taken_as_resolved": "0.95 eV"}}}, "known_limit": "Where our DFT code holds a lanthanide's 4f shell in the core, it uses pslibrary's PAW files with an added f projector. That projector was set by agreement with VASP, so a repeat in VASP isn't wholly independent. Our DFT code often warns that a k-mesh, which is shifted off Γ, lacks the crystal's symmetry. For 107 bulk crystals with that warning, the HSE06 gaps were within 0.1 eV of VASP's. Its effect on the slabs is untested.", "warnings": ["The 4f electrons of Ho are held in the core, as for a trivalent atom, by pslibrary's PAW files with an added f projector that was set by agreement with VASP.", "Nothing tests how far the two crystals would react in time, or whether this interface could be grown. Other faces, endings or oxygen contents can give very different values."], "caution": "Some of these results are doubtful; see the notes after them.", "substrate": {"formula": "HoAuSn", "space_group": "F-43m", "lattice_lengths_A": [6.638, 6.638, 6.638], "face": "(110)", "cells_in_the_ending": 1, "outer_planes_before_relaxing": "HoAuSn, HoAuSn at 2.3 Å", "on_the_relaxed_bare_face": "each element's outermost atom lies at a depth of 0.0 Å for Sn, 0.2 Å for Ho and 0.3 Å for Au", "hse06_gap_eV": 0.04, "r2scan_rvv10_gap_without_spin_orbit_coupling_eV": 0.12, "spin_orbit_coupling_included": true, "bare_ionisation_energy_eV": 3.89, "bare_electron_affinity_eV": 3.86}, "film": {"formula": "CsPbCl3", "space_group": "Pm-3m", "lattice_lengths_A": [5.625, 5.625, 5.625], "face": "(110)", "cells_in_the_ending": 1, "outer_planes_before_relaxing": "Cl, CsPbCl at 2.0 Å (the cut goes through a plane of Cl₂, and leaves it partly filled, with Cl)", "on_the_relaxed_bare_face": "each element's outermost atom lies at a depth of 0.0 Å for Cl, 1.1 Å for Pb and 1.5 Å for Cs", "note": "The lattice lengths are the unstrained crystal's, and the bare levels the strained film's.", "hse06_gap_eV": 1.34, "r2scan_rvv10_gap_without_spin_orbit_coupling_eV": 2.31, "spin_orbit_coupling_included": true, "bare_ionisation_energy_eV": 5.37, "bare_electron_affinity_eV": 4.03}, "fit": "2 cells of CsPbCl₃(110) on 3 of HoAuSn(110), with [1-10] along [1-1-2], in 93.5 Å² and 140 atoms; the film is strained by +2.2% and +2.2% in the plane and −2.0% along its normal", "values": {"valence_offset_eV": -1.19, "conduction_offset_eV": 0.12, "work_of_separation_J_per_m2": 1.04, "shortest_distance_across_A": 2.62, "interface_dipole_eV": 0.29, "alignment": "between types I and II, as the two conduction edges are nearly level"}, "standard_errors": {}, "definitions": {"valence_offset_eV": "The film's valence edge less the substrate's.", "conduction_offset_eV": "The film's conduction edge less the substrate's.", "work_of_separation_J_per_m2": "The energy to part the interface into two relaxed slabs, with the film still strained.", "shortest_distance_across_A": "The shortest distance between an atom of the substrate and one of the film.", "interface_dipole_eV": "How far joining raises the film's levels against the substrate's, from where a common vacuum level puts them."}, "search": ["the learned potential PET-MAD, with D3's dispersion, relaxed 32 placings, and has a work of separation of 0.93 J/m² for this one", "HoAuSn ends, before relaxing and in one cell of its face, in HoAuSn, HoAuSn at 2.3 Å", "CsPbCl₃ ends, before relaxing and in one cell of its face, in Cl, CsPbCl at 2.0 Å (the cut goes through a plane of Cl₂, and leaves it partly filled, with Cl)", "the potential has no spin, and was given Y in place of Ho"], "other_endings": [], "bonding": "shortest distance across 2.62 Å (Cl–Ho, the film's atom first); contacts within 1.17 times their covalent radii and 0.7 Å of both atoms' shortest: Cl–Ho 5.3 per nm² at 2.62–2.94 Å, Cl–Sn 1.1 per nm² at 2.64 Å, Cl–Au 1.1 per nm² at 2.78 Å, Pb–Au 2.1 per nm² at 2.87–3.07 Å, Pb–Sn 2.1 per nm² at 3.21–3.27 Å", "structure": {"cell_A": [[4.694, 6.638, 0.0], [-9.387, 6.638, 0.0], [0.0, 0.0, 56.0]], "symbols": "Ho Au Sn Ho Au Sn Ho Au Sn Ho Au Sn Ho Au Sn Ho Au Sn Ho Au Sn Ho Au Sn Ho Au Sn Ho Au Sn Ho Au Sn Ho Au Sn Ho Au Sn Ho Au Sn Ho Au Sn Ho Au Sn Ho Au Sn Ho Au Sn Ho Au Sn Ho Au Sn Ho Au Sn Ho Au Sn Ho Au Sn Ho Au Sn Ho Au Sn Ho Au Sn Ho Au Sn Ho Au Sn Ho Au Sn Ho Au Sn Cl Cs Pb Cl Cl Cl Cs Pb Cl Cl Cl Cs Pb Cl Cl Cl Cs Pb Cl Cl Cl Cs Pb Cl Cl Cl Cs Pb Cl Cl Cl Cs Pb Cl Cl Cl Cs Pb Cl Cl Cl Cs Pb Cl Cl Cl Cs Pb Cl Cl", "substrate_atoms": 90, "positions_from_the_learned_potential_A": [[-2.35, 9.98, 7.57], [-4.69, 8.17, 7.55], [-2.35, 6.6, 7.36], [-4.69, 6.66, 9.89], [-7.04, 5.0, 9.92], [-4.69, 9.98, 9.9], [-2.35, 9.96, 12.28], [-4.69, 8.3, 12.28], [-2.35, 6.64, 12.28], [-4.69, 6.64, 14.63], [-7.04, 4.98, 14.63], [-4.69, 9.96, 14.63], [-2.35, 9.96, 16.98], [-4.69, 8.3, 16.98], [-2.35, 6.64, 16.98], [-4.69, 6.64, 19.32], [-2.35, 11.62, 19.32], [-4.69, 9.96, 19.32], [-2.35, 9.96, 21.67], [-4.69, 8.3, 21.67], [-2.35, 6.64, 21.67], [-4.69, 6.64, 24.02], [-7.04, 4.98, 24.02], [-4.69, 9.96, 24.02], [-2.27, 9.98, 26.41], [-4.67, 8.3, 26.39], [-2.32, 6.65, 26.39], [-4.67, 6.58, 28.71], [-2.35, 11.62, 28.89], [-4.65, 10.21, 28.55], [2.34, 3.34, 7.57], [-0.0, 1.53, 7.55], [-7.04, 6.6, 7.36], [0.0, 0.02, 9.89], [2.35, 5.0, 9.92], [-0.0, 3.35, 9.9], [2.35, 3.32, 12.28], [0.0, 1.66, 12.28], [-7.04, 6.64, 12.28], [0.0, 0.0, 14.63], [2.35, 4.98, 14.63], [0.0, 3.32, 14.63], [2.35, 3.32, 16.98], [0.0, 1.66, 16.98], [-7.04, 6.64, 16.98], [0.0, 0.0, 19.32], [2.35, 4.98, 19.32], [0.0, 3.32, 19.32], [2.35, 3.32, 21.67], [0.0, 1.66, 21.67], [-7.04, 6.64, 21.67], [0.0, 0.0, 24.02], [2.35, 4.98, 24.02], [0.0, 3.32, 24.02], [-7.09, 9.86, 26.3], [-0.04, 1.59, 26.45], [-7.09, 6.6, 26.46], [-0.09, 0.17, 29.12], [2.34, 4.78, 28.54], [-0.03, 3.33, 28.77], [-2.35, 3.34, 7.57], [-0.0, 8.17, 7.55], [2.35, 6.6, 7.36], [0.0, 6.66, 9.89], [-2.35, 5.0, 9.92], [-4.69, 3.35, 9.9], [-2.35, 3.32, 12.28], [0.0, 8.3, 12.28], [2.35, 6.64, 12.28], [0.0, 6.64, 14.63], [-2.35, 4.98, 14.63], [-4.69, 3.32, 14.63], [-2.35, 3.32, 16.98], [0.0, 8.3, 16.98], [2.35, 6.64, 16.98], [-0.0, 6.64, 19.32], [-2.35, 4.98, 19.32], [-0.0, 9.96, 19.32], [-2.35, 3.32, 21.67], [0.0, 8.3, 21.67], [2.35, 6.64, 21.67], [-0.0, 6.64, 24.02], [-2.35, 4.98, 24.02], [-4.69, 3.32, 24.02], [-2.33, 3.34, 26.39], [0.04, 8.3, 26.37], [2.37, 6.62, 26.38], [0.07, 6.67, 28.73], [-2.31, 5.01, 28.73], [-0.01, 9.93, 28.85], [-3.85, 10.24, 48.64], [-2.23, 7.56, 47.12], [-7.15, 5.58, 47.54], [-4.76, 3.97, 47.17], [-5.65, 7.69, 45.74], [-3.14, 11.23, 45.15], [-4.6, 4.21, 43.57], [-4.6, 9.18, 43.57], [-2.25, 7.52, 43.57], [-3.42, 10.84, 41.62], [-5.77, 7.52, 41.62], [-2.25, 7.52, 39.68], [-6.94, 5.87, 39.68], [-4.6, 4.21, 39.68], [-5.77, 7.52, 37.73], [-3.42, 10.84, 37.73], [-4.6, 4.21, 35.78], [-4.6, 9.18, 35.78], [-2.25, 7.52, 35.78], [-3.4, 10.49, 33.45], [-6.2, 7.43, 34.13], [-1.71, 7.59, 32.39], [-6.7, 5.66, 31.79], [-4.08, 4.97, 32.48], [-4.86, 8.1, 30.78], [0.84, 6.92, 48.64], [2.46, 4.24, 47.12], [-2.46, 2.26, 47.54], [-0.07, 0.65, 47.17], [-0.96, 4.37, 45.74], [1.55, 7.91, 45.15], [0.1, 0.89, 43.57], [0.1, 5.87, 43.57], [2.44, 4.21, 43.57], [1.27, 7.52, 41.62], [-1.08, 4.21, 41.62], [2.44, 4.21, 39.68], [-2.25, 2.55, 39.68], [0.1, 0.89, 39.68], [-1.08, 4.21, 37.73], [1.27, 7.52, 37.73], [0.1, 0.89, 35.78], [0.1, 5.87, 35.78], [2.44, 4.21, 35.78], [1.31, 7.79, 34.07], [-0.71, 4.38, 33.44], [2.42, 3.75, 32.33], [-2.34, 3.18, 31.04], [0.38, 0.67, 31.68], [2.0, 6.72, 30.57]], "relaxed_positions_A": [[-2.35, 9.98, 7.57], [-4.69, 8.17, 7.55], [-2.35, 6.6, 7.36], [-4.69, 6.66, 9.89], [-7.04, 5.0, 9.92], [-4.69, 9.98, 9.9], [-2.35, 9.96, 12.28], [-4.69, 8.3, 12.28], [-2.35, 6.64, 12.28], [-4.69, 6.64, 14.63], [-7.04, 4.98, 14.63], [-4.69, 9.96, 14.63], [-2.35, 9.96, 16.98], [-4.69, 8.3, 16.98], [-2.35, 6.64, 16.98], [-4.69, 6.64, 19.32], [-2.35, 11.62, 19.32], [-4.69, 9.96, 19.32], [-2.35, 9.96, 21.67], [-4.69, 8.3, 21.67], [-2.35, 6.64, 21.67], [-4.69, 6.64, 24.02], [-7.04, 4.98, 24.02], [-4.69, 9.96, 24.02], [-2.28, 9.97, 26.37], [-4.68, 8.3, 26.39], [-2.34, 6.69, 26.36], [-4.67, 6.57, 28.74], [-2.37, 11.72, 28.8], [-4.62, 10.2, 28.49], [2.34, 3.34, 7.57], [-0.0, 1.53, 7.55], [-7.04, 6.6, 7.36], [0.0, 0.02, 9.89], [2.35, 5.0, 9.92], [-0.0, 3.35, 9.9], [2.35, 3.32, 12.28], [0.0, 1.66, 12.28], [-7.04, 6.64, 12.28], [0.0, 0.0, 14.63], [2.35, 4.98, 14.63], [0.0, 3.32, 14.63], [2.35, 3.32, 16.98], [0.0, 1.66, 16.98], [-7.04, 6.64, 16.98], [0.0, 0.0, 19.32], [2.35, 4.98, 19.32], [0.0, 3.32, 19.32], [2.35, 3.32, 21.67], [0.0, 1.66, 21.67], [-7.04, 6.64, 21.67], [0.0, 0.0, 24.02], [2.35, 4.98, 24.02], [0.0, 3.32, 24.02], [-7.08, 9.87, 26.29], [-0.02, 1.59, 26.42], [-7.06, 6.6, 26.42], [-0.01, 0.17, 29.09], [2.4, 4.84, 28.46], [0.05, 3.31, 28.78], [-2.35, 3.34, 7.57], [-0.0, 8.17, 7.55], [2.35, 6.6, 7.36], [0.0, 6.66, 9.89], [-2.35, 5.0, 9.92], [-4.69, 3.35, 9.9], [-2.35, 3.32, 12.28], [0.0, 8.3, 12.28], [2.35, 6.64, 12.28], [0.0, 6.64, 14.63], [-2.35, 4.98, 14.63], [-4.69, 3.32, 14.63], [-2.35, 3.32, 16.98], [0.0, 8.3, 16.98], [2.35, 6.64, 16.98], [0.0, 6.64, 19.32], [-2.35, 4.98, 19.32], [0.0, 9.96, 19.32], [-2.35, 3.32, 21.67], [0.0, 8.3, 21.67], [2.35, 6.64, 21.67], [0.0, 6.64, 24.02], [-2.35, 4.98, 24.02], [-4.69, 3.32, 24.02], [-2.34, 3.3, 26.34], [0.02, 8.28, 26.32], [2.38, 6.64, 26.34], [0.14, 6.66, 28.63], [-2.27, 4.93, 28.51], [-0.03, 9.87, 28.76], [-3.8, 10.55, 48.45], [-2.18, 7.87, 46.93], [-7.1, 5.89, 47.35], [-4.71, 4.27, 46.98], [-5.6, 8.0, 45.55], [-3.09, 11.54, 44.96], [-4.55, 4.51, 43.38], [-4.55, 9.49, 43.38], [-2.2, 7.83, 43.38], [-3.37, 11.15, 41.43], [-5.72, 7.83, 41.43], [-2.2, 7.83, 39.49], [-6.89, 6.17, 39.49], [-4.55, 4.51, 39.49], [-5.72, 7.83, 37.54], [-3.37, 11.15, 37.54], [-4.55, 4.51, 35.59], [-4.55, 9.49, 35.59], [-2.2, 7.83, 35.59], [-3.75, 10.61, 33.09], [-5.97, 7.62, 34.02], [-1.64, 8.07, 32.28], [-6.68, 5.62, 31.59], [-3.58, 5.72, 31.12], [-4.94, 8.51, 30.49], [0.89, 7.23, 48.45], [2.51, 4.55, 46.93], [-2.41, 2.57, 47.35], [-0.02, 0.95, 46.98], [-0.91, 4.68, 45.55], [1.6, 8.22, 44.96], [0.15, 1.19, 43.38], [0.15, 6.17, 43.38], [2.49, 4.51, 43.38], [1.32, 7.83, 41.43], [-1.03, 4.51, 41.43], [2.49, 4.51, 39.49], [-2.2, 2.85, 39.49], [0.15, 1.19, 39.49], [-1.03, 4.51, 37.54], [1.32, 7.83, 37.54], [0.15, 1.19, 35.59], [0.15, 6.17, 35.59], [2.49, 4.51, 35.59], [1.36, 8.15, 33.85], [-0.92, 4.66, 33.34], [2.21, 3.75, 32.25], [-2.31, 3.06, 30.95], [0.47, 0.64, 31.67], [2.09, 6.74, 30.47]], "largest_force_eV_per_A": 0.053}, "notes_on_the_results": {"warnings": ["Spin–orbit coupling may close or invert HoAuSn's gap, so its edges may be out by a few tenths of an eV.", "In the slab of CsPbCl₃, the elements' potentials have shifted from the bulk's by amounts that differ by 0.35 eV, and their mean places its edges.", "CsPbCl₃'s bare levels, and so the dipole, are those of its partly filled plane, and may be far from a real surface's. So may the line-up, where the crystals hardly bond.", "The joined cell has rearranged, moving an atom of Cl in CsPbCl₃ by 3.2 Å, and another search could end elsewhere.", "The crystals have begun to react or mix, and the values include that. These atoms have lost at least half of their shortest bonds to their own crystal, and are bonded to the other: 1 Cl of CsPbCl₃ (from Pb to Ho).", "The comparison with measurements had no search of the whole zone, and took every spin–orbit shift from r²SCAN, so it doesn't test how the edges of HoAuSn and CsPbCl₃ are found here."]}, "run_times": ["structure search with the learned potential PET-MAD and D3 (140 atoms): 203 s on 16 vCPUs (Intel Xeon).", "r²SCAN+rVV10 potentials and edges of a bulk crystal in our DFT code, 2 runs (3 to 5 atoms): 5 s each on 16 vCPUs (AMD EPYC).", "HSE06 band edges of a bulk crystal in our DFT code (3 atoms): 20 s on 16 vCPUs (AMD EPYC).", "HSE06 band edges of a bulk crystal in our DFT code (5 atoms): 9 s on 16 vCPUs (AMD EPYC).", "r²SCAN+rVV10 relaxation of a slab in our DFT code, 3 runs (50 to 140 atoms): 51 to 946 s each on 16 vCPUs (AMD EPYC, Intel Xeon).", "r²SCAN+rVV10 single point of a slab in our DFT code, 3 runs (50 to 140 atoms): 30 to 344 s each on 16 vCPUs (AMD EPYC, Intel Xeon).", "HSE06 band edges of HoAuSn, at listed points and over the zone, in our DFT code (3 atoms): 12 s on 16 vCPUs (AMD EPYC).", "HSE06 band edges of HoAuSn over the zone, without and with spin–orbit coupling, each started from r²SCAN, in our DFT code (3 atoms): 56 s on 16 vCPUs (Intel Xeon).", "HSE06 band edges of CsPbCl₃, at listed points and over the zone, in our DFT code (5 atoms): 10 s on 16 vCPUs (AMD EPYC).", "HSE06 band edges of CsPbCl₃ over the zone, without and with spin–orbit coupling, each started from r²SCAN, in our DFT code (5 atoms): 109 s on 16 vCPUs (Intel Xeon)."]}